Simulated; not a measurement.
{"series": "Adsorption of CFx on α-cristobalite SiO₂(101) with 2.4 OSiMe₃ and 2.4 OH per nm²", "what_changes": "the number of F", "about": "These values are gathered from the members' own records, and the series may have further members that aren't given here. A pair of members is compared in the methods that have both. The methods disagree on it if two put it in opposite orders, each by more than any stated margin, and it's otherwise too close to tell if one is within that margin. Signs are counted likewise. A percentage is null where the mean size is within the margin. Agreement between methods doesn't show that they're right.", "quantities": [{"quantity": "adsorption energy, in eV", "methods_and_checks": ["Plane-wave PAW DFT, with one adsorbate in a periodic slab's cell. A learned potential proposed the poses, r²SCAN+rVV10 relaxed the best, and the other functionals took its lowest structure, which they relaxed again on metals and left as it was elsewhere, so another form may be lower in them. Each value is for the lowest structure found in which the adsorbate stays whole, counted from the clean slab and the free adsorbate, and is negative for binding. A member that reacted in every start, or in effect in its lowest structure, is missing. Reactions weren't searched for and no barrier was calculated, so a member with no remark on a lower product may be only metastable too. Members can also differ in their cell, as each one's coverage shows, and unlike surfaces in their slab's thickness and in how fully they're ended."], "members": [{"member": "CF", "note": "0.6 per nm²; no bond to the surface, reaching below the outermost atoms; the search also met a lower product of a reaction, at -3.32 eV in r²SCAN+rVV10; its class is unchecked against measurements; its own record has a doubt", "r²SCAN+rVV10": -0.39, "rev-vdW-DF2": -0.34, "RPBE-D3": -0.23, "HSE06-D3": -0.32, "ωB97M-V": -0.29}, {"member": "CF2", "note": "0.6 per nm²; no bond to the surface, reaching below the outermost atoms; the search also met a lower product of a reaction, at -2.87 eV in r²SCAN+rVV10; its class is unchecked against measurements", "r²SCAN+rVV10": -0.42, "rev-vdW-DF2": -0.35, "RPBE-D3": -0.24, "HSE06-D3": -0.35, "ωB97M-V": -0.38}, {"member": "CF3", "note": "0.6 per nm²; no bond to the surface, reaching below the outermost atoms; the search also met a lower product of a reaction, at -2.29 eV in r²SCAN+rVV10; its class is unchecked against measurements", "r²SCAN+rVV10": -0.32, "rev-vdW-DF2": -0.21, "RPBE-D3": -0.12, "HSE06-D3": -0.18, "ωB97M-V": -0.29}, {"member": "CF4", "note": "0.6 per nm²; no bond to the surface, reaching below the outermost atoms; its class is unchecked against measurements", "r²SCAN+rVV10": -0.31, "rev-vdW-DF2": -0.2, "RPBE-D3": -0.11, "HSE06-D3": -0.17, "ωB97M-V": -0.29}], "agreement": {"margin": 0.05, "all methods": {"on_each_member's_sign": {"agree": 4, "disagree": 0}, "on_each_pair's_order": {"agree": 2, "disagree": 0, "too_close_to_tell": 4}}, "rev-vdW-DF2 against r²SCAN+rVV10": {"on_each_member's_sign": {"agree": 4, "disagree": 0}, "on_each_pair's_order": {"agree": 4, "disagree": 0, "too_close_to_tell": 2}, "mean_difference": 0.085, "mean_absolute_difference_as_percent_of_the_mean_size": 23.6, "mean_absolute_difference_in_changes_between_members_as_percent_of_their_mean_size": 55.0}, "RPBE-D3 against r²SCAN+rVV10": {"on_each_member's_sign": {"agree": 4, "disagree": 0}, "on_each_pair's_order": {"agree": 4, "disagree": 0, "too_close_to_tell": 2}, "mean_difference": 0.185, "mean_absolute_difference_as_percent_of_the_mean_size": 51.4, "mean_absolute_difference_in_changes_between_members_as_percent_of_their_mean_size": 35.0}, "HSE06-D3 against r²SCAN+rVV10": {"on_each_member's_sign": {"agree": 4, "disagree": 0}, "on_each_pair's_order": {"agree": 4, "disagree": 0, "too_close_to_tell": 2}, "mean_difference": 0.105, "mean_absolute_difference_as_percent_of_the_mean_size": 29.2, "mean_absolute_difference_in_changes_between_members_as_percent_of_their_mean_size": 70.0}, "ωB97M-V against r²SCAN+rVV10": {"on_each_member's_sign": {"agree": 4, "disagree": 0}, "on_each_pair's_order": {"agree": 2, "disagree": 0, "too_close_to_tell": 4}, "mean_difference": 0.0475, "mean_absolute_difference_as_percent_of_the_mean_size": 13.2, "mean_absolute_difference_in_changes_between_members_as_percent_of_their_mean_size": 62.5}}}]}